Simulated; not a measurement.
{"series": "added HX (10.0 per nm²), on bare amorphous HfO₂", "what_changes": "the halogen X", "about": "These values are gathered from the members' own records, and the series may have further members that aren't given here. A pair of members is compared in the methods that have both. The methods disagree on it if two put it in opposite orders, each by more than any stated margin, and it's otherwise too close to tell if one is within that margin. Signs are counted likewise. A percentage is null where the mean size is within the margin. Agreement between methods doesn't show that they're right.", "quantities": [{"quantity": "the mean energy of HX(g) → HX(surface, split or whole), in eV", "methods_and_checks": ["r²SCAN+rVV10, on the lowest structures that a search on learned potentials and DFT's relaxations found. A mean or a change counts from the starting surface. RPBE, rev-vdW-DF2 and HSE06 are single points on the r²SCAN+rVV10 structures and lattice, and of those only rev-vdW-DF2 has dispersion. The cell keeps the untreated lattice, so a modified layer can be strained. Energies have no zero-point, thermal or spin–orbit terms, and none is a barrier. These values haven't been checked against measurements."], "members": [{"member": "F", "note": "Back bonds broken in the cell: 12. Added atoms that lie beneath a neighbour, other than H on N, O or a halogen: 0. Atoms other than H, N, O, S and halogens that lie over 1.2 Å from the starting places that they best match: 2 Hf (up to 2.9 Å). Still whole: 1 of the 12 HF. New bonds among the surface's own atoms: 4 Hf–O. Formed, and still on the surface: 4 H₂O (3 bonded to an atom of the surface).", "r²SCAN+rVV10": -1.64, "RPBE": -1.0, "rev-vdW-DF2": -1.43, "HSE06": -1.35}, {"member": "Cl", "note": "Back bonds broken in the cell: 9. Added atoms that lie beneath a neighbour, other than H on N, O or a halogen: 2. Atoms other than H, N, O, S and halogens that lie over 1.2 Å from the starting places that they best match: 1 Hf (up to 7.2 Å; 1 lifted by over 1.5 Å, and at most 3.9). Still whole: 1 of the 12 HCl. New bonds among the surface's own atoms: 3 Hf–O. Formed, and still on the surface: 4 H₂O (4 bonded to an atom of the surface).", "r²SCAN+rVV10": -1.25, "RPBE": -0.58, "rev-vdW-DF2": -1.08, "HSE06": -0.97}, {"member": "Br", "note": "Back bonds broken in the cell: 9. Added atoms that lie beneath a neighbour, other than H on N, O or a halogen: 2. Atoms other than H, N, O, S and halogens that lie over 1.2 Å from the starting places that they best match: 1 Hf (up to 7.2 Å; 1 lifted by over 1.5 Å, and at most 4.2). Still whole: 1 of the 12 HBr. New bonds among the surface's own atoms: 3 Hf–O. Formed, and still on the surface: 4 H₂O (4 bonded to an atom of the surface).", "r²SCAN+rVV10": -1.22, "RPBE": -0.5, "rev-vdW-DF2": -1.03, "HSE06": -0.92}], "agreement": {"margin": 0.03, "all methods": {"on_each_member's_sign": {"agree": 3, "disagree": 0}, "on_each_pair's_order": {"agree": 2, "disagree": 0, "too_close_to_tell": 1}}, "RPBE against r²SCAN+rVV10": {"on_each_member's_sign": {"agree": 3, "disagree": 0}, "on_each_pair's_order": {"agree": 2, "disagree": 0, "too_close_to_tell": 1}, "mean_difference": 0.677, "mean_absolute_difference_as_percent_of_the_mean_size": 49.4, "mean_absolute_difference_in_changes_between_members_as_percent_of_their_mean_size": 19.0}, "rev-vdW-DF2 against r²SCAN+rVV10": {"on_each_member's_sign": {"agree": 3, "disagree": 0}, "on_each_pair's_order": {"agree": 2, "disagree": 0, "too_close_to_tell": 1}, "mean_difference": 0.19, "mean_absolute_difference_as_percent_of_the_mean_size": 13.9, "mean_absolute_difference_in_changes_between_members_as_percent_of_their_mean_size": 9.5}, "HSE06 against r²SCAN+rVV10": {"on_each_member's_sign": {"agree": 3, "disagree": 0}, "on_each_pair's_order": {"agree": 2, "disagree": 0, "too_close_to_tell": 1}, "mean_difference": 0.29, "mean_absolute_difference_as_percent_of_the_mean_size": 21.2, "mean_absolute_difference_in_changes_between_members_as_percent_of_their_mean_size": 4.8}}}, {"quantity": "the rise of the vacuum level over the slab's inside, in eV", "methods_and_checks": ["r²SCAN+rVV10, on the lowest structures that a search on learned potentials and DFT's relaxations found. A mean or a change counts from the starting surface. RPBE, rev-vdW-DF2 and HSE06 are single points on the r²SCAN+rVV10 structures and lattice, and of those only rev-vdW-DF2 has dispersion. The cell keeps the untreated lattice, so a modified layer can be strained. Energies have no zero-point, thermal or spin–orbit terms, and none is a barrier. These values haven't been checked against measurements. A rebuilt layer's shift of levels depends on the structure that its search ended in, which all the methods share. In 76 such layers a second search moved it by a mean 22% (0.24 eV) in r²SCAN+rVV10, and by up to 2 eV, with a change of sign. It moved 78 plain overlayers' shifts by a mean 4%, and seven of those by 0.05 to 0.5 eV."], "members": [{"member": "F", "r²SCAN+rVV10": -0.14, "RPBE": -0.12, "rev-vdW-DF2": -0.19, "HSE06": -0.07}, {"member": "Cl", "r²SCAN+rVV10": 1.01, "RPBE": 1.08, "rev-vdW-DF2": 0.92, "HSE06": 1.06}, {"member": "Br", "r²SCAN+rVV10": 1.15, "RPBE": 1.18, "rev-vdW-DF2": 1.01, "HSE06": 1.19}], "agreement": {"margin": 0.03, "all methods": {"on_each_member's_sign": {"agree": 3, "disagree": 0}, "on_each_pair's_order": {"agree": 3, "disagree": 0}}, "RPBE against r²SCAN+rVV10": {"on_each_member's_sign": {"agree": 3, "disagree": 0}, "on_each_pair's_order": {"agree": 3, "disagree": 0}, "mean_difference": 0.04, "mean_absolute_difference_as_percent_of_the_mean_size": 5.2, "mean_absolute_difference_in_changes_between_members_as_percent_of_their_mean_size": 3.9}, "rev-vdW-DF2 against r²SCAN+rVV10": {"on_each_member's_sign": {"agree": 3, "disagree": 0}, "on_each_pair's_order": {"agree": 3, "disagree": 0}, "mean_difference": -0.0933, "mean_absolute_difference_as_percent_of_the_mean_size": 12.2, "mean_absolute_difference_in_changes_between_members_as_percent_of_their_mean_size": 7.0}, "HSE06 against r²SCAN+rVV10": {"on_each_member's_sign": {"agree": 3, "disagree": 0}, "on_each_pair's_order": {"agree": 3, "disagree": 0}, "mean_difference": 0.0533, "mean_absolute_difference_as_percent_of_the_mean_size": 7.0, "mean_absolute_difference_in_changes_between_members_as_percent_of_their_mean_size": 2.3}}}, {"quantity": "the energy to take off HfX₄(g), in eV", "methods_and_checks": ["r²SCAN+rVV10. Each value is one local removal from the lowest structure that a search found, with ligands from within 5 Å. What stays behind was only relaxed, so a value is an upper bound, and can jump by several eV between members with the atom that was within reach and how well its hole heals. All the methods share those structures, so their agreement doesn't make such a jump a trend in etching. None has been checked against a measurement. RPBE, rev-vdW-DF2 and HSE06 are single points on the r²SCAN+rVV10 structures and lattice, and of those only rev-vdW-DF2 has dispersion. The cell keeps the untreated lattice, so a modified layer can be strained. Energies have no zero-point, thermal or spin–orbit terms, and none is a barrier."], "members": [{"member": "F", "note": "Bonds cut: 2 Hf–O and 4 Hf–F. It had 4 of its 4 ligands already. With the rest in its lowest known form it would be 3.66 eV in r²SCAN+rVV10.", "r²SCAN+rVV10": 4.02, "RPBE": 1.15, "rev-vdW-DF2": 3.11, "HSE06": 2.69}, {"member": "Cl", "note": "Bonds cut: 2 Hf–Cl. It had 4 of its 4 ligands already.", "r²SCAN+rVV10": 1.8, "RPBE": 0.42, "rev-vdW-DF2": 1.58, "HSE06": 1.02}, {"member": "Br", "note": "Bonds cut: 2 Hf–Br. It had 4 of its 4 ligands already.", "r²SCAN+rVV10": 1.76, "RPBE": 0.03, "rev-vdW-DF2": 1.46, "HSE06": 0.85}], "agreement": {"margin": 0.03, "all methods": {"on_each_member's_sign": {"agree": 2, "disagree": 0, "too_close_to_tell": 1}, "on_each_pair's_order": {"agree": 3, "disagree": 0}}, "RPBE against r²SCAN+rVV10": {"on_each_member's_sign": {"agree": 2, "disagree": 0, "too_close_to_tell": 1}, "on_each_pair's_order": {"agree": 3, "disagree": 0}, "mean_difference": -1.99, "mean_absolute_difference_as_percent_of_the_mean_size": 78.9, "mean_absolute_difference_in_changes_between_members_as_percent_of_their_mean_size": 65.9}, "rev-vdW-DF2 against r²SCAN+rVV10": {"on_each_member's_sign": {"agree": 3, "disagree": 0}, "on_each_pair's_order": {"agree": 3, "disagree": 0}, "mean_difference": -0.477, "mean_absolute_difference_as_percent_of_the_mean_size": 18.9, "mean_absolute_difference_in_changes_between_members_as_percent_of_their_mean_size": 30.5}, "HSE06 against r²SCAN+rVV10": {"on_each_member's_sign": {"agree": 3, "disagree": 0}, "on_each_pair's_order": {"agree": 3, "disagree": 0}, "mean_difference": -1.01, "mean_absolute_difference_as_percent_of_the_mean_size": 39.8, "mean_absolute_difference_in_changes_between_members_as_percent_of_their_mean_size": 24.3}}}, {"quantity": "the energy to take off H₂O(g), in eV", "methods_and_checks": ["r²SCAN+rVV10. Each value is one local removal from the lowest structure that a search found, with ligands from within 5 Å. What stays behind was only relaxed, so a value is an upper bound, and can jump by several eV between members with the atom that was within reach and how well its hole heals. All the methods share those structures, so their agreement doesn't make such a jump a trend in etching. None has been checked against a measurement. RPBE, rev-vdW-DF2 and HSE06 are single points on the r²SCAN+rVV10 structures and lattice, and of those only rev-vdW-DF2 has dispersion. The cell keeps the untreated lattice, so a modified layer can be strained. Energies have no zero-point, thermal or spin–orbit terms, and none is a barrier."], "members": [{"member": "F", "note": "Bonds cut: none. It had 2 of its 2 ligands already.", "r²SCAN+rVV10": 0.97, "RPBE": 0.46, "rev-vdW-DF2": 0.87, "HSE06": 0.74}, {"member": "Cl", "note": "Bonds cut: 1 Hf–O. It had 2 of its 2 ligands already.", "r²SCAN+rVV10": 1.12, "RPBE": 0.64, "rev-vdW-DF2": 0.99, "HSE06": 0.93}, {"member": "Br", "note": "Bonds cut: 1 Hf–O. It had 2 of its 2 ligands already.", "r²SCAN+rVV10": 1.1, "RPBE": 0.58, "rev-vdW-DF2": 0.97, "HSE06": 0.9}], "agreement": {"margin": 0.03, "all methods": {"on_each_member's_sign": {"agree": 3, "disagree": 0}, "on_each_pair's_order": {"agree": 2, "disagree": 0, "too_close_to_tell": 1}}, "RPBE against r²SCAN+rVV10": {"on_each_member's_sign": {"agree": 3, "disagree": 0}, "on_each_pair's_order": {"agree": 2, "disagree": 0, "too_close_to_tell": 1}, "mean_difference": -0.503, "mean_absolute_difference_as_percent_of_the_mean_size": 47.3, "mean_absolute_difference_in_changes_between_members_as_percent_of_their_mean_size": 26.7}, "rev-vdW-DF2 against r²SCAN+rVV10": {"on_each_member's_sign": {"agree": 3, "disagree": 0}, "on_each_pair's_order": {"agree": 2, "disagree": 0, "too_close_to_tell": 1}, "mean_difference": -0.12, "mean_absolute_difference_as_percent_of_the_mean_size": 11.3, "mean_absolute_difference_in_changes_between_members_as_percent_of_their_mean_size": 20.0}, "HSE06 against r²SCAN+rVV10": {"on_each_member's_sign": {"agree": 3, "disagree": 0}, "on_each_pair's_order": {"agree": 2, "disagree": 0, "too_close_to_tell": 1}, "mean_difference": -0.207, "mean_absolute_difference_as_percent_of_the_mean_size": 19.4, "mean_absolute_difference_in_changes_between_members_as_percent_of_their_mean_size": 26.7}}}]}